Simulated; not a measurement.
{"series": "Interstitials diffusing along the Σ5 (210)[001] symmetric tilt boundary of TiN (rock salt)", "what_changes": "the moving element", "about": "These values are gathered from the members' own records, and the series may have further members that aren't given here. A pair of members is compared in the methods that have both. The methods disagree on it if two put it in opposite orders, each by more than any stated margin, and it's otherwise too close to tell if one is within that margin. Signs are counted likewise. A percentage is null where the mean size is within the margin. Agreement between methods doesn't show that they're right.", "quantities": [{"quantity": "migration barrier in the easiest direction, in eV", "methods_and_checks": [{"for": ["H as an interstitial", "the N interstitial", "O as an interstitial, or on a site beside an interstitial N atom", "F as an interstitial, or on a site beside an interstitial N atom", "Al as an interstitial", "Cl as an interstitial", "the Ti interstitial", "Cu as an interstitial", "Ru as an interstitial"], "about": "r²SCAN forms and saddles in the DFT code, from a learned potential's search, with the other methods as single points on those structures, scaled to their own lattices. They're at 0 K, with one defect in a small periodic cell. Each migration barrier counts from the lowest state in its own cell, so a boundary that binds the mover can have a higher one than the crystal and still carry more. A migration barrier leaves out the cost of forming the defect. No antisites were sought. Too few measurements could be compared to pass or fail our migration barriers in conducting compounds. The mean error of r²SCAN was 1.56 eV for 3 loosely measured activation energies of guests in films of TiN (205% of their size, with all of ours too high). Such measurements disagree widely, and a film may have open gaps between its grains."}, {"for": ["Co as an interstitial"], "about": "r²SCAN forms and saddles in the DFT code, from a learned potential's search, with the other methods as single points on those structures, scaled to their own lattices. They're at 0 K, with one defect in a small periodic cell. Each migration barrier counts from the lowest state in its own cell, so a boundary that binds the mover can have a higher one than the crystal and still carry more. A migration barrier leaves out the cost of forming the defect. No antisites were sought. Too few measurements could be compared to pass or fail our migration barriers in conducting compounds. The mean error of r²SCAN was 1.56 eV for 3 loosely measured activation energies of guests in films of TiN (205% of their size, with all of ours too high). Such measurements disagree widely, and a film may have open gaps between its grains."}], "members": [{"member": "H as an interstitial", "r²SCAN": 0.72, "RPBE": 0.69}, {"member": "the N interstitial", "r²SCAN": 0.27, "RPBE": 0.34}, {"member": "O as an interstitial, or on a site beside an interstitial N atom", "r²SCAN": 0.69, "RPBE": 0.69}, {"member": "F as an interstitial, or on a site beside an interstitial N atom", "r²SCAN": 0.65, "RPBE": 0.62}, {"member": "Al as an interstitial", "r²SCAN": 0.53, "RPBE": 0.42}, {"member": "Cl as an interstitial", "note": "In the perfect crystal its lowest form is Cl on N and what that has displaced, which in r²SCAN is 2.68 eV under the lowest listed one with no antisite.", "r²SCAN": 0.08, "RPBE": 0.04}, {"member": "the Ti interstitial", "r²SCAN": 0.4, "RPBE": 0.35}, {"member": "Co as an interstitial", "r²SCAN": 0.96}, {"member": "Cu as an interstitial", "r²SCAN": 0.81, "RPBE": 0.68}, {"member": "Ru as an interstitial", "r²SCAN": 0.28, "RPBE": 0.28}]}, {"quantity": "segregation energy of the lowest state, in eV (negative where it's bound)", "methods_and_checks": [{"for": ["H as an interstitial", "the N interstitial", "O as an interstitial, or on a site beside an interstitial N atom", "F as an interstitial, or on a site beside an interstitial N atom"], "about": "r²SCAN forms and saddles in the DFT code, from a learned potential's search, with the other methods as single points on those structures, scaled to their own lattices. They're at 0 K, with one defect in a small periodic cell. Each migration barrier counts from the lowest state in its own cell, so a boundary that binds the mover can have a higher one than the crystal and still carry more. A migration barrier leaves out the cost of forming the defect. No antisites were sought. Too few measurements could be compared to pass or fail our migration barriers in conducting compounds. The mean error of r²SCAN was 1.56 eV for 3 loosely measured activation energies of guests in films of TiN (205% of their size, with all of ours too high). Such measurements disagree widely, and a film may have open gaps between its grains."}, {"for": ["Al as an interstitial", "Cl as an interstitial", "the Ti interstitial", "Cu as an interstitial", "Ru as an interstitial"], "about": "r²SCAN forms and saddles in the DFT code, from a learned potential's search, with the other methods as single points on those structures, scaled to their own lattices. They're at 0 K, with one defect in a small periodic cell. Each migration barrier counts from the lowest state in its own cell, so a boundary that binds the mover can have a higher one than the crystal and still carry more. A migration barrier leaves out the cost of forming the defect. No antisites were sought. Too few measurements could be compared to pass or fail our migration barriers in conducting compounds. The mean error of r²SCAN was 1.56 eV for 3 loosely measured activation energies of guests in films of TiN (205% of their size, with all of ours too high). Such measurements disagree widely, and a film may have open gaps between its grains. The perfect crystal's energy, from which a segregation energy counts, is corrected to a cell of 432 sites, by r²SCAN's change there, in every method. "}, {"for": ["Co as an interstitial"], "about": "r²SCAN forms and saddles in the DFT code, from a learned potential's search, with the other methods as single points on those structures, scaled to their own lattices. They're at 0 K, with one defect in a small periodic cell. Each migration barrier counts from the lowest state in its own cell, so a boundary that binds the mover can have a higher one than the crystal and still carry more. A migration barrier leaves out the cost of forming the defect. No antisites were sought. Too few measurements could be compared to pass or fail our migration barriers in conducting compounds. The mean error of r²SCAN was 1.56 eV for 3 loosely measured activation energies of guests in films of TiN (205% of their size, with all of ours too high). Such measurements disagree widely, and a film may have open gaps between its grains. The perfect crystal's energy, from which a segregation energy counts, is corrected to a cell of 432 sites, by r²SCAN's change there, in every method. "}], "members": [{"member": "H as an interstitial", "r²SCAN": -2.79, "RPBE": -2.49}, {"member": "the N interstitial", "r²SCAN": -4.13, "RPBE": -3.63}, {"member": "O as an interstitial, or on a site beside an interstitial N atom", "r²SCAN": -5.42, "RPBE": -5.0}, {"member": "F as an interstitial, or on a site beside an interstitial N atom", "r²SCAN": -6.85, "RPBE": -6.45}, {"member": "Al as an interstitial", "r²SCAN": -7.35, "RPBE": -6.69}, {"member": "Cl as an interstitial", "note": "In the perfect crystal its lowest form is Cl on N and what that has displaced, which in r²SCAN is 2.68 eV under the lowest listed one with no antisite. For Cl as an interstitial, in the perfect crystal: its lowest form has an atom on another element's site, and might come apart. Such forms weren't sought systematically, so other cells may have one that was missed. In r²SCAN, at the relaxations' settings, it lies 2.63 eV under the lowest relaxed form with none, from which its barriers would be that much lower. For Cl as an interstitial, in the perfect crystal: its route in any direction passes a form with an atom on another element's site, and such routes weren't sought systematically. For Cl as an interstitial, in the perfect crystal: its lowest form also has N of the clean cell over 0.7 Å from any site, as when the guest pushes an atom aside or takes its place.", "r²SCAN": -8.51, "RPBE": -7.57}, {"member": "the Ti interstitial", "r²SCAN": -8.04, "RPBE": -7.26}, {"member": "Co as an interstitial", "r²SCAN": -5.45, "RPBE": -5.03}, {"member": "Cu as an interstitial", "r²SCAN": -6.92, "RPBE": -6.42}, {"member": "Ru as an interstitial", "note": "For Ru as an interstitial, in the perfect crystal: its lowest form also has Ti of the clean cell over 0.7 Å from any site, as when the guest pushes an atom aside or takes its place.", "r²SCAN": -8.1, "RPBE": -7.23}], "agreement": {"margin": 0.05, "RPBE against r²SCAN": {"on_each_member's_sign": {"agree": 10, "disagree": 0}, "on_each_pair's_order": {"agree": 42, "disagree": 0, "too_close_to_tell": 3}, "mean_difference": 0.579, "mean_absolute_difference_as_percent_of_the_mean_size": 9.1, "mean_absolute_difference_in_changes_between_members_as_percent_of_their_mean_size": 11.8}}}, {"quantity": "migration barrier in the easiest direction less the perfect crystal's, in eV"}, {"quantity": "activation energy of that mover's dilute flux in the easiest direction less the perfect crystal's, in eV (with the segregation energy counted)", "methods_and_checks": [{"for": ["H as an interstitial", "the N interstitial", "O as an interstitial, or on a site beside an interstitial N atom", "F as an interstitial, or on a site beside an interstitial N atom"], "about": "r²SCAN forms and saddles in the DFT code, from a learned potential's search, with the other methods as single points on those structures, scaled to their own lattices. They're at 0 K, with one defect in a small periodic cell. Each migration barrier counts from the lowest state in its own cell, so a boundary that binds the mover can have a higher one than the crystal and still carry more. A migration barrier leaves out the cost of forming the defect. No antisites were sought. Too few measurements could be compared to pass or fail our migration barriers in conducting compounds. The mean error of r²SCAN was 1.56 eV for 3 loosely measured activation energies of guests in films of TiN (205% of their size, with all of ours too high). Such measurements disagree widely, and a film may have open gaps between its grains."}, {"for": ["Al as an interstitial", "Cl as an interstitial", "the Ti interstitial", "Cu as an interstitial", "Ru as an interstitial"], "about": "r²SCAN forms and saddles in the DFT code, from a learned potential's search, with the other methods as single points on those structures, scaled to their own lattices. They're at 0 K, with one defect in a small periodic cell. Each migration barrier counts from the lowest state in its own cell, so a boundary that binds the mover can have a higher one than the crystal and still carry more. A migration barrier leaves out the cost of forming the defect. No antisites were sought. Too few measurements could be compared to pass or fail our migration barriers in conducting compounds. The mean error of r²SCAN was 1.56 eV for 3 loosely measured activation energies of guests in films of TiN (205% of their size, with all of ours too high). Such measurements disagree widely, and a film may have open gaps between its grains. The perfect crystal's energy, from which a segregation energy counts, is corrected to a cell of 432 sites, by r²SCAN's change there, in every method. "}, {"for": ["Co as an interstitial"], "about": "r²SCAN forms and saddles in the DFT code, from a learned potential's search, with the other methods as single points on those structures, scaled to their own lattices. They're at 0 K, with one defect in a small periodic cell. Each migration barrier counts from the lowest state in its own cell, so a boundary that binds the mover can have a higher one than the crystal and still carry more. A migration barrier leaves out the cost of forming the defect. No antisites were sought. Too few measurements could be compared to pass or fail our migration barriers in conducting compounds. The mean error of r²SCAN was 1.56 eV for 3 loosely measured activation energies of guests in films of TiN (205% of their size, with all of ours too high). Such measurements disagree widely, and a film may have open gaps between its grains. The perfect crystal's energy, from which a segregation energy counts, is corrected to a cell of 432 sites, by r²SCAN's change there, in every method. "}], "members": [{"member": "H as an interstitial", "r²SCAN": -2.51, "RPBE": -2.18}, {"member": "the N interstitial", "r²SCAN": -5.09, "RPBE": -4.46}, {"member": "O as an interstitial, or on a site beside an interstitial N atom", "r²SCAN": -6.04, "RPBE": -5.41}, {"member": "F as an interstitial, or on a site beside an interstitial N atom", "r²SCAN": -7.34, "RPBE": -6.77}, {"member": "Al as an interstitial", "r²SCAN": -8.72, "RPBE": -8.02}, {"member": "Cl as an interstitial", "note": "In the perfect crystal its lowest form is Cl on N and what that has displaced, which in r²SCAN is 2.68 eV under the lowest listed one with no antisite. For Cl as an interstitial, in the perfect crystal: its lowest form has an atom on another element's site, and might come apart. Such forms weren't sought systematically, so other cells may have one that was missed. In r²SCAN, at the relaxations' settings, it lies 2.63 eV under the lowest relaxed form with none, from which its barriers would be that much lower. For Cl as an interstitial, in the perfect crystal: its route in any direction passes a form with an atom on another element's site, and such routes weren't sought systematically. For Cl as an interstitial, in the perfect crystal: its lowest form also has N of the clean cell over 0.7 Å from any site, as when the guest pushes an atom aside or takes its place.", "r²SCAN": -11.25, "RPBE": -10.11}, {"member": "the Ti interstitial", "r²SCAN": -7.79, "RPBE": -7.07}, {"member": "Co as an interstitial", "r²SCAN": -5.63, "RPBE": -4.94}, {"member": "Cu as an interstitial", "r²SCAN": -7.31, "RPBE": -6.83}, {"member": "Ru as an interstitial", "note": "For Ru as an interstitial, in the perfect crystal: its lowest form also has Ti of the clean cell over 0.7 Å from any site, as when the guest pushes an atom aside or takes its place.", "r²SCAN": -8.49, "RPBE": -7.63}], "agreement": {"margin": 0.05, "RPBE against r²SCAN": {"on_each_member's_sign": {"agree": 10, "disagree": 0}, "on_each_pair's_order": {"agree": 44, "disagree": 0, "too_close_to_tell": 1}, "mean_difference": 0.675, "mean_absolute_difference_as_percent_of_the_mean_size": 9.6, "mean_absolute_difference_in_changes_between_members_as_percent_of_their_mean_size": 8.9}}}]}